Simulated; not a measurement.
{"formula": "VO(AsO4)", "space_group": "Cc", "property": "elastic stiffness", "method": {"name": "r²SCAN, from the stresses under strains of about 1% with the atoms relaxed, at 0 K", "program": "dft", "known_error": "In our tests of r²SCAN on semiconductors and insulators without moments, the bulk modulus was typically 6% from the measured one (167 crystals), and the shear modulus 4%, mostly too high (57)."}, "notes": ["The constants are the independent ones, in Voigt's notation, with x along a and y in the plane of a and b.", "The first three moduli are a polycrystal's, as Hill's means of Reuss's and Voigt's bounds, and they give the sound speeds and the Debye temperature. The hydrostatic bulk modulus is a single crystal's, in the limit of zero pressure. The minimum conductivity is Cahill's estimate of what vibrations alone would carry in the same solid fully disordered, at high temperature, and isn't the crystal's.", "An elastically stable crystal can still have unstable vibrations.", "The remaining notes are on the crystal's structure and ground state.", "In our tests on thirteen oxides of pentavalent V, the gap in r²SCAN was from 13% narrower than the measured one to 30% wider, and more often wider."], "caution": "Some of these results are doubtful; see the notes after them.", "values": {"bulk_modulus_GPa": 52.5, "shear_modulus_GPa": 37.0, "young_modulus_GPa": 89.9, "poisson_ratio": 0.21, "elastically_stable": true, "elastic_constants_GPa": {"C11": 194, "C12": 49.2, "C13": 49.1, "C22": 67.6, "C23": 17.7, "C33": 85.5, "C44": 29.2, "C55": 48.4, "C66": 54.5, "C15": -48.6, "C25": -5.7, "C35": -27.8, "C46": -7.2}, "density_g_per_cm3": 3.91, "hydrostatic_bulk_modulus_GPa": 40.6, "bulk_modulus_bounds_GPa": [40.6, 64.4], "shear_modulus_bounds_GPa": [32.2, 41.8], "universal_anisotropy_index": 2.1, "bulk_over_shear_modulus": 1.42, "young_moduli_along_x_y_z_GPa": [115, 52.9, 65.2], "linear_compressibilities_along_x_y_z_per_TPa": [1.83, 11.3, 11.5], "longitudinal_sound_speed_km_per_s": 5.11, "transverse_sound_speed_km_per_s": 3.08, "mean_sound_speed_km_per_s": 3.4, "debye_temperature_K": 437, "minimum_lattice_thermal_conductivity_W_per_m_K": 1.2}, "structure": {"cell": {"a": 7.491, "b": 7.059, "c": 7.4, "beta": 116.59}, "sites": [["V", "4a", 0, 0.2318, 0], ["As", "4a", 0.2071, 0.3694, 0.708], ["O", "4a", 0.0412, 0.4932, 0.0185], ["O", "4a", 0.0826, 0.2264, 0.7922], ["O", "4a", 0.1914, 0.1666, 0.1931], ["O", "4a", 0.3158, 0.2264, 0.6053], ["O", "4a", 0.3799, 0.4949, 0.9005]], "relaxed_in": "r²SCAN", "starting_structure": "a guess, made by putting other elements into another crystal's structure, and relaxing or resizing it with learned potentials"}, "ground_state": {"method": "r²SCAN", "program": "dft", "energy_above_hull_meV_per_atom": 0, "magnetic_order": "none"}, "notes_on_the_results": {"notes": ["The crystal is so anisotropic that its polycrystal's bulk modulus, and what follows from that, is only a rough guide."]}, "run_times": {"this_property": ["r²SCAN relaxation in a fixed cell for the elastic constants, 9 runs (14 atoms, 128 k-points): from 13 s (4 steps) to 34 s (7 steps) on 16 vCPUs (AMD EPYC), summing to 3.6 min."]}}